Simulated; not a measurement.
{"formula": "Fr5HBr4", "space_group": "I4/mmm", "property": "band gap", "method": {"name": "HSE06, without phonons or spin–orbit coupling, but for the values that name the coupling", "program": "dft", "known_error": "In our tests on 150 semiconductors to which it gave 1 to 4 eV, HSE06 missed the measured gap by 0.3 eV on average, and was up to about 1 eV too narrow in ionic ones."}, "notes": ["The change that spin–orbit coupling makes to the gap is from HSE06 made self-consistent with it.", "Coordinates of k are in the reciprocal axes of the conventional cell.", "The remaining notes are on the crystal's structure and ground state.", "Nearly all the compounds of Fr from which the hull is built are copies of like elements' compounds, so a missing competing phase is likelier than usual."], "values": {"band_gap_eV": 3.35, "gap_type": "indirect", "valence_top_at": "zone-boundary point k = (0.5, 0, 0.5)", "conduction_bottom_at": "zone-boundary point k = (0, 0, 1)", "least_direct_gap_eV": 3.66, "least_direct_gap_at": "zone-boundary point k = (0.5, 0, 0.5)", "band_gap_with_spin_orbit_eV": 3.33, "least_direct_gap_with_spin_orbit_eV": 3.64}, "structure": {"cell": {"a": 5.152, "c": 36.022}, "sites": [["Fr", "2a", 0, 0, 0], ["Fr", "4e", 0, 0, 0.2006], ["Fr", "4e", 0, 0, 0.407], ["H", "2b", 0, 0, 0.5], ["Br", "4e", 0, 0, 0.0994], ["Br", "4e", 0, 0, 0.3036]], "relaxed_in": "r²SCAN+rVV10", "starting_structure": "a guess, made by putting other elements into another crystal's structure, with its cell estimated from like compounds, by learned potentials and a fit to DFT's volumes"}, "ground_state": {"method": "r²SCAN+rVV10", "program": "dft", "energy_above_hull_meV_per_atom": 66, "band_gap_eV": 2.76, "band_gap_with_spin_orbit_eV": 2.74, "magnetic_order": "none"}, "run_times": {"this_property": ["HSE06 single point with band energies, 2 runs (10 atoms, 25 k-points): 21 s (bands at 5 k-points) and 22 s (bands at 2 k-points) on 32 vCPUs (Intel Xeon).", "HSE06+SOC single point with band energies (10 atoms, 25 k-points, bands at 2 k-points): 40 min on 32 vCPUs (Intel Xeon).", "Together these used 22 vCPU-hours."]}}